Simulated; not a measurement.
{"formula": "Rb2LiBS3", "space_group": "C2", "property": "orbital make-up of the electronic states", "method": {"name": "r²SCAN+rVV10, with Löwdin's projections of the states", "program": "our DFT code", "known_error": "In our tests on 61 crystals, our DFT code and VASP agreed within 0.05 eV on a centre and 1 point on a share nine times in ten, but another choice of orbitals often changes a share by 10 to 60% of itself, and typically moves a centre by 0.1 eV, or by 0.3 for an early metal's d and 0.7 for a metal's p."}, "notes": ["Our DFT code projects the states on free atoms' orbitals, made orthogonal by Löwdin's method, and our own script averages over energy, so counts and shares are approximate.", "A shell's centre is the mean energy of the middle 80% of its filled states, over all its element's atoms, and its marks are the means around their 10% and 90% points. Its count includes its share of the bonds, so a formally empty shell has one too.", "Energies are from the valence-band top, and states are counted down to −17 eV. A shell may have gaps between its marks, so its centre is a mean and needn't be a level. Weight in a distant band can pull a mark far out, and the centre too.", "The shares of the highest filled and the lowest empty state are means over any states that are degenerate with them. Those within 0.3 eV can differ, since a flatter band nearby can outweigh that state.", "The rest of the states lies in shells that aren't named, such as most elements' outer s, or in no orbital, as between the atoms. Most metals' empty p shells aren't projected on, so their neighbours' counts and shares take in part of that weight.", "These states are calculated without spin–orbit coupling, which would split Rb 4p.", "The remaining notes are on the crystal's structure and ground state.", "The gap in r²SCAN+rVV10 is typically 20 to 30% too narrow, by our tests."], "values": {"filled_shells": {"Rb 4p": {"electrons_per_atom": 6.0, "centre_eV": -10.35, "lower_mark_eV": -10.7, "upper_mark_eV": -10.1}, "B 2p": {"electrons_per_atom": 2.3, "centre_eV": null, "lower_mark_eV": null, "upper_mark_eV": -2.5}, "S 3p": {"electrons_per_atom": 4.9, "centre_eV": -1.75, "lower_mark_eV": -4.5, "upper_mark_eV": -0.3}}, "shares_within_0.3_eV_of_the_valence_band_top_percent": {"S 3p": 96, "the rest": 4}, "shares_within_0.3_eV_of_the_conduction_band_bottom_percent": {"B 2p": 51, "S 3p": 23, "the rest": 26}, "shares_of_the_highest_filled_state_percent": {"S 3p": 97, "the rest": 2}, "shares_of_the_lowest_empty_state_percent": {"B 2p": 50, "S 3p": 21, "the rest": 29}}, "structure": {"cell": {"a": 10.69, "b": 7.491, "c": 9.067, "beta": 105.86}, "sites": [["Rb", "2a", 0, 0, 0], ["Rb", "2b", 0, 0.2115, 0.5], ["Rb", "4c", 0.1615, 0.7143, 0.691], ["Li", "4c", 0.1291, 0.4501, 0.9804], ["B", "4c", 0.161, 0.6787, 0.2281], ["S", "4c", 0.071, 0.468, 0.2257], ["S", "4c", 0.15, 0.8643, 0.3512], ["S", "4c", 0.2381, 0.1941, 0.907]], "relaxed_in": "r²SCAN+rVV10", "starting_structure": "a guess, made by putting other elements into another crystal's structure, and relaxing or resizing it with learned potentials"}, "ground_state": {"method": "r²SCAN+rVV10", "program": "our DFT code", "energy_above_hull_meV_per_atom": 0, "magnetic_order": "none"}, "notes_on_the_results": {"notes": ["Part of B 2p lies far down, among the s bands, which pull its lower mark down to −11.9 eV, and can pull its centre too, which comes out at −5.92 eV, so neither is given as a value.", "The highest energy at which Rb 4p holds most of the states is −10.00 eV, and the next band begins 4.25 eV above that."]}, "run_times": {"this_property": ["Our DFT code, r²SCAN+rVV10 single point with density of states (14 atoms, 48 k-points, 567-point k-mesh for the density of states): 57 s on 16 vCPUs (Intel Xeon)."]}}